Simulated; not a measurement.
{"formula": "Hf2NiIr5", "space_group": "Pbam", "property": "Bader charges", "method": {"name": "r²SCAN, with Bader's analysis of the density", "program": "our DFT code", "known_error": "In our tests on over 100 crystals, our DFT code's and VASP's mean charges of an element differed by 0.01 e in the median, and by about 0.3 e at most, in perchlorates, where our DFT code's match a calculation with all the electrons."}, "notes": ["Sites are numbered by element in the order of the structure's list, and are given only where an element's atoms differ by 0.05 e or more.", "A Bader charge is not an oxidation state: in a salt it's usually smaller, and in an alloy it also counts how the atoms share the space.", "Our own script averages the atoms' charges, and gives any maximum of the density on a bond between two like atoms of a non-metal or metalloid to those atoms.", "Electrons between the atoms, as in an electride, count as an atom's unless the density has a maximum there.", "The values leave out spin–orbit coupling."], "values": {"mean_charges_e": {"Hf": 1.86, "Ni": -0.08, "Ir": -0.73}, "charges_of_unlike_sites_e": {"Ir1": -0.75, "Ir2": -0.76, "Ir3": -0.69}, "mean_basin_volumes_Å3": {"Hf": 11.0, "Ni": 11.7, "Ir": 17.2}}, "structure": {"cell": {"a": 5.522, "b": 11.044, "c": 3.923}, "sites": [["Hf", "4g", 0.2471, 0.3752, 0], ["Ni", "2b", 0, 0, 0.5], ["Ir", "2d", 0, 0.5, 0.5], ["Ir", "4g", 0.2419, 0.1233, 0], ["Ir", "4h", 0.0058, 0.7496, 0.5]], "relaxed_in": "r²SCAN", "starting_structure": "a guess, made by putting other elements into another crystal's structure, and relaxing or resizing it with learned potentials"}, "ground_state": {"method": "r²SCAN", "program": "our DFT code", "energy_above_hull_meV_per_atom": 6, "magnetic_order": "none"}, "run_times": {"this_property": ["Our DFT code, r²SCAN single point with Bader charges (16 atoms, 378 k-points): 21 s on 16 vCPUs (AMD EPYC)."]}}